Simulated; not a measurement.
{"material": "C2/m MgMoO₄(010) on Pna2₁ BeSiN₂(010)", "family": "junctions of semiconductors and insulators", "design": {"substrate": "BeSiN2", "film": "MgMoO4", "fit": 1}, "method": "One abrupt interface between two stoichiometric slabs in vacuum, at 0 K, with the film strained to the substrate. Indices are on the axes of each space group's standard setting. Each crystal was relaxed beforehand in r²SCAN+rVV10 in VASP. The learned potential PET-MAD ranked its faces and endings, and with D3 chose the arrangement, and but for magnetic metals and some other magnets set the film's thinning and inner displacements and each slab's far face, which DFT holds as they are. r²SCAN+rVV10 in our DFT code (PAW, 480 eV, dipole correction) relaxed up to 6 Å on each side of the interface, and the same atoms of each slab alone, for up to three pairs of endings. The values are those of the pair with the highest work of separation less the cost of its two cuts, which is the potential's less what the bare slabs gain in DFT. Band edges are those of the unstrained bulk crystals in HSE06, plus any spin–orbit shift from r²SCAN in VASP, lined up by the atoms' potentials in each slab's middle, and followed to the interface along any field there.", "check_against_measurements": {"summary": "The valence offsets were compared with published measurements on 103 pairs, whatever face was measured, and the conduction offsets on 40, many of them derived from measured gaps. They were 0.91 and 0.93 eV off (root mean square). Half of the valence offsets were within 0.38 eV, but 19 missed by over 1 eV, and the worst by 3.9 eV. Sorted afterwards, those with a face that is said to be made neutral by a partly filled plane, or with a warning of a field, did no better than predicting no change, and those with a gap of over 6 eV were about 1.2 eV off. The work and the dipole are unchecked. About a fifth of the library was added after this comparison: most of its magnets, ordered alloys and semimetals, every crystal of over 24 atoms, and those with Pr, Nd or a noble gas.", "properties": {"valence offset": {"bar": "missed, with a mean error in a change of 0.92 eV, against a bar of 0.35 and 1.76 for predicting no change", "least_change_taken_as_resolved": "0.95 eV"}, "conduction offset": {"bar": "missed, with a mean error in a change of 0.70 eV, against a bar of 0.35 and 1.42 for predicting no change", "least_change_taken_as_resolved": "0.95 eV"}}}, "known_limit": "An outer plane is only partly filled on MgMoO₄(010) (which keeps MgO₂ of a plane of MgO₆). Such a face's bare levels may be far from a real surface's, and so may the line-up where the crystals hardly bond. The comparison with measurements didn't count these among its partly filled polar planes.", "warnings": ["Nothing tests whether the two crystals would react, or whether this interface could be grown. Other faces, endings or oxygen contents can give very different values."], "substrate": {"formula": "BeSiN2", "space_group": "Pna2_1", "lattice_lengths_A": [4.969, 5.739, 4.672], "face": "(010)", "cells_in_the_ending": 1, "outer_planes_before_relaxing": "BeSiN₂, BeSiN₂ at 1.5 Å, BeSiN₂ at 2.9 Å", "hse06_gap_eV": 6.5, "r2scan_rvv10_gap_without_spin_orbit_coupling_eV": 5.76, "spin_orbit_coupling_included": false, "bare_ionisation_energy_eV": 7.73, "bare_electron_affinity_eV": 1.23}, "film": {"formula": "MgMoO4", "space_group": "C2/m", "lattice_lengths_A": [10.24, 9.211, 7.018], "face": "(010)", "cells_in_the_ending": 1, "outer_planes_before_relaxing": "MgO₂, Mo at 0.9 Å, O₄ at 1.8 Å", "note": "The lattice lengths are the unstrained crystal's, and the bare levels the strained film's.", "hse06_gap_eV": 5.12, "r2scan_rvv10_gap_without_spin_orbit_coupling_eV": 4.03, "spin_orbit_coupling_included": true, "bare_ionisation_energy_eV": 8.16, "bare_electron_affinity_eV": 3.04}, "fit": "1 cell of MgMoO₄(010) on 3 of BeSiN₂(010), with [001] along [101], in 69.7 Å² and 240 atoms; the film is strained by +4.6% and −2.9% in the plane and −0.7% along its normal", "values": {"valence_offset_eV": -1.08, "conduction_offset_eV": -2.47, "work_of_separation_J_per_m2": 0.84, "shortest_distance_across_A": 1.72, "interface_dipole_eV": -0.66, "alignment": "staggered (type II), with the lower conduction edge in MgMoO₄ and the higher valence edge in BeSiN₂"}, "standard_errors": {}, "definitions": {"valence_offset_eV": "The film's valence edge less the substrate's.", "conduction_offset_eV": "The film's conduction edge less the substrate's.", "work_of_separation_J_per_m2": "The energy to part the interface into two relaxed slabs, with the film still strained.", "shortest_distance_across_A": "The shortest distance between an atom of the substrate and one of the film.", "interface_dipole_eV": "How far joining raises the film's levels against the substrate's, from where a common vacuum level puts them."}, "search": ["the learned potential PET-MAD, with D3's dispersion, relaxed 32 placings of 2 pairs of endings, and has a work of separation of 0.85 J/m² for this one", "BeSiN₂ ends, before relaxing and in one cell of its face, in BeSiN₂, BeSiN₂ at 1.5 Å, BeSiN₂ at 2.9 Å", "MgMoO₄ ends, before relaxing and in one cell of its face, in MgO₂, Mo at 0.9 Å, O₄ at 1.8 Å"], "other_endings": ["in the same DFT with BeSiN₂ ending in another arrangement of the same planes, which ranks 0.10 J/m² behind: valence offset −1.29 eV, conduction offset −2.68 eV, dipole −0.79 eV and work of separation 0.79 J/m² (its joined cell's furthest atom, of O, moved 0.91 Å)"], "bonding": "shortest distance across 1.72 Å (O–Be, the film's atom first); contacts within 1.17 times their covalent radii and 0.7 Å of both atoms' shortest: O–Be 1.4 per nm² at 1.72 Å, O–Si 1.4 per nm² at 1.73 Å, Mg–N 1.4 per nm² at 2.18 Å, Mo–N 1.4 per nm² at 2.48 Å", "structure": {"cell_A": [[4.672, 4.969, 0.0], [-9.344, 4.969, 0.0], [0.0, 0.0, 50.4]], "symbols": "N Be Si N N Si Be N N Be Si N N Si Be N N Be Si N N Si Be N N Be Si N N Si Be N N Be Si N N Si Be N N Be Si N N Si Be N N Be Si N N Si Be N N Be Si N N Si Be N N Be Si N N Si Be N N Be Si N N Si Be N N Be Si N N Si Be N N Be Si N N Si Be N N Be Si N N Si Be N N Be Si N N Si Be N N Be Si N N Si Be N N Be Si N N Si Be N N Be Si N N Si Be N N Be Si N N Si Be N O O Mg Mo O O O O Mg Mg Mo Mo O O O O O O O O O O Mg Mo Mo Mg O O O O O O Mg Mg Mo Mo O O O O O O O O O O Mg Mo Mo Mg O O O O O O Mg Mg Mo Mo O O O O O O O O O O Mg Mo Mo Mg O O O O O O Mg Mg Mo Mo O O O O O O O O Mo Mg O O", "substrate_atoms": 144, "positions_from_the_learned_potential_A": [[-1.68, 7.07, 6.53], [-4.79, 6.91, 6.74], [-2.42, 5.64, 6.79], [-4.05, 5.42, 6.6], [-6.41, 4.57, 7.93], [-4.66, 9.51, 7.94], [-2.32, 7.9, 7.89], [-4.1, 7.87, 7.98], [-4.11, 5.38, 9.39], [-2.34, 5.38, 9.45], [-4.67, 7.03, 9.41], [-1.74, 7.06, 9.43], [-4.08, 7.85, 10.82], [-2.33, 7.88, 10.83], [-4.67, 9.53, 10.84], [-6.44, 4.55, 10.85], [-1.77, 7.03, 12.25], [-4.67, 7.04, 12.27], [-2.33, 5.39, 12.27], [-4.08, 5.36, 12.29], [-6.42, 4.58, 13.69], [-4.67, 9.52, 13.7], [-2.33, 7.86, 13.7], [-4.11, 7.88, 13.72], [-4.11, 5.39, 15.12], [-2.33, 5.38, 15.14], [-4.67, 7.03, 15.14], [-1.75, 7.06, 15.15], [-4.08, 7.85, 16.56], [-2.33, 7.88, 16.57], [-4.67, 9.53, 16.57], [-6.44, 4.55, 16.59], [-1.77, 7.03, 17.98], [-4.67, 7.04, 18.0], [-2.33, 5.39, 18.0], [-4.08, 5.37, 18.01], [-6.42, 4.58, 19.41], [-4.67, 9.51, 19.42], [-2.33, 7.86, 19.4], [-4.11, 7.86, 19.44], [-4.1, 5.39, 20.85], [-2.31, 5.36, 20.98], [-4.65, 7.01, 20.89], [-1.74, 7.05, 20.9], [-4.06, 7.92, 22.23], [-2.41, 8.12, 22.04], [-4.8, 9.39, 22.08], [-6.36, 4.59, 22.31], [-6.36, 7.07, 6.53], [-0.12, 1.94, 6.74], [-7.09, 5.64, 6.79], [-8.73, 5.42, 6.6], [2.94, 4.57, 7.93], [0.01, 4.54, 7.94], [2.35, 2.93, 7.89], [0.57, 2.9, 7.98], [-8.78, 5.38, 9.39], [-7.01, 5.38, 9.45], [0.0, 2.06, 9.41], [-6.41, 7.06, 9.43], [0.59, 2.88, 10.82], [2.34, 2.91, 10.83], [0.0, 4.56, 10.84], [2.9, 4.55, 10.85], [-6.44, 7.03, 12.25], [0.0, 2.07, 12.27], [-7.01, 5.39, 12.27], [-8.75, 5.36, 12.29], [2.93, 4.58, 13.69], [0.0, 4.55, 13.7], [2.34, 2.89, 13.7], [0.56, 2.91, 13.72], [-8.78, 5.39, 15.12], [-7.01, 5.38, 15.14], [0.0, 2.06, 15.14], [-6.42, 7.06, 15.15], [0.59, 2.88, 16.56], [2.34, 2.91, 16.57], [0.0, 4.56, 16.57], [2.9, 4.55, 16.59], [-6.44, 7.03, 17.98], [-0.0, 2.07, 18.0], [-7.0, 5.39, 18.0], [-8.75, 5.36, 18.01], [2.93, 4.57, 19.41], [-0.01, 4.55, 19.43], [2.33, 2.9, 19.39], [0.57, 2.9, 19.45], [-8.79, 5.38, 20.86], [-7.0, 5.41, 20.95], [-0.03, 2.05, 20.87], [-6.4, 7.06, 20.9], [0.61, 2.89, 22.24], [2.25, 3.14, 22.03], [-0.09, 4.6, 22.18], [2.95, 4.59, 22.38], [-1.68, 2.1, 6.53], [-0.12, 6.91, 6.74], [2.26, 5.64, 6.79], [0.62, 5.42, 6.6], [-1.74, 4.57, 7.93], [-4.66, 4.54, 7.94], [-2.32, 2.93, 7.89], [-4.1, 2.9, 7.98], [0.56, 5.38, 9.39], [2.33, 5.38, 9.45], [0.0, 7.03, 9.41], [-1.74, 2.09, 9.43], [-4.08, 2.88, 10.82], [-2.33, 2.91, 10.83], [-4.67, 4.56, 10.84], [-1.77, 4.55, 10.85], [-1.77, 2.06, 12.25], [0.0, 7.04, 12.27], [2.34, 5.39, 12.27], [0.59, 5.36, 12.29], [-1.75, 4.58, 13.69], [-4.67, 4.55, 13.7], [-2.33, 2.89, 13.7], [-4.11, 2.91, 13.72], [0.56, 5.39, 15.12], [2.34, 5.38, 15.14], [0.0, 7.03, 15.14], [-1.75, 2.09, 15.15], [-4.08, 2.88, 16.56], [-2.33, 2.91, 16.57], [-4.67, 4.56, 16.57], [-1.77, 4.55, 16.59], [-1.77, 2.06, 17.98], [0.0, 7.04, 18.0], [2.33, 5.4, 18.0], [0.59, 5.36, 18.02], [-1.74, 4.57, 19.41], [-4.66, 4.54, 19.42], [-2.34, 2.9, 19.42], [-4.12, 2.9, 19.43], [0.58, 5.41, 20.83], [2.34, 5.44, 20.9], [0.02, 7.05, 20.89], [-1.76, 2.08, 20.87], [-4.06, 2.94, 22.23], [-2.37, 3.04, 22.21], [-4.78, 4.41, 22.08], [-1.69, 4.54, 22.27], [-6.19, 4.29, 43.87], [-3.68, 7.15, 43.87], [-4.93, 5.72, 43.29], [-2.59, 8.2, 42.92], [-3.82, 4.79, 41.99], [-6.06, 6.65, 42.01], [-1.58, 7.14, 41.93], [-3.61, 9.26, 41.93], [0.06, 0.36, 40.47], [-0.58, 6.1, 40.47], [-6.64, 7.38, 40.53], [-3.23, 4.05, 40.52], [0.92, 2.22, 40.46], [-1.43, 4.24, 40.46], [3.18, 4.1, 40.53], [-3.7, 2.36, 40.52], [-7.97, 4.49, 39.25], [-1.89, 6.93, 39.25], [-1.26, 1.48, 39.23], [0.74, 4.98, 39.23], [-5.95, 6.61, 39.12], [-3.9, 4.82, 39.11], [-0.26, 3.23, 39.01], [2.08, 5.71, 38.27], [-2.6, 8.2, 38.29], [-4.93, 5.71, 37.62], [0.82, 2.44, 37.44], [-1.34, 4.03, 37.44], [-3.95, 7.48, 37.38], [-5.92, 3.95, 37.38], [2.82, 4.45, 37.31], [-3.33, 2.0, 37.3], [-4.66, 2.94, 36.0], [-5.2, 8.49, 36.0], [-1.93, 4.8, 36.0], [1.41, 1.66, 36.0], [-3.77, 4.84, 36.0], [-6.09, 6.58, 36.0], [-1.31, 6.43, 36.0], [-8.56, 5.0, 36.01], [-3.34, 2.0, 34.7], [2.82, 4.46, 34.7], [-5.92, 3.95, 34.63], [-3.95, 7.48, 34.63], [-1.37, 4.01, 34.55], [0.86, 2.44, 34.55], [-4.93, 5.71, 34.38], [-2.59, 8.2, 33.69], [2.08, 5.71, 33.74], [-0.26, 3.23, 33.05], [-3.81, 4.93, 32.88], [-6.05, 6.5, 32.88], [0.73, 4.99, 32.81], [-1.25, 1.47, 32.8], [-1.85, 6.94, 32.73], [-8.0, 4.48, 32.73], [0.01, 0.45, 31.43], [-0.53, 6.0, 31.43], [-6.6, 7.28, 31.43], [-3.26, 4.14, 31.43], [0.9, 2.36, 31.43], [-1.42, 4.09, 31.43], [3.36, 3.95, 31.43], [-3.89, 2.51, 31.43], [-8.08, 4.46, 30.04], [-1.82, 7.01, 30.06], [-1.23, 1.47, 30.08], [0.8, 4.96, 30.11], [-6.05, 6.51, 29.97], [-3.87, 4.94, 30.01], [-0.25, 3.23, 29.84], [2.07, 5.75, 29.16], [-2.61, 8.21, 29.08], [-4.94, 5.71, 28.43], [0.64, 2.42, 28.17], [-1.38, 4.29, 28.56], [-3.93, 7.43, 28.13], [-5.97, 4.0, 28.12], [2.74, 4.57, 28.07], [-3.36, 2.1, 28.32], [-4.6, 2.86, 27.0], [-5.29, 8.57, 26.96], [-1.94, 4.88, 27.02], [1.4, 1.57, 26.85], [-3.74, 4.71, 26.96], [-6.16, 6.74, 26.98], [-1.42, 6.55, 26.81], [-8.44, 4.85, 26.89], [1.25, 6.7, 25.67], [3.03, 4.6, 25.33], [-1.25, 3.9, 25.77], [0.94, 2.21, 25.29], [2.01, 5.71, 24.46], [-0.29, 3.24, 24.2], [0.55, 4.99, 23.73], [-1.79, 2.14, 23.56]], "relaxed_positions_A": [[-1.68, 7.07, 6.53], [-4.79, 6.91, 6.74], [-2.42, 5.64, 6.79], [-4.05, 5.42, 6.6], [-6.41, 4.57, 7.93], [-4.66, 9.51, 7.94], [-2.32, 7.9, 7.89], [-4.1, 7.87, 7.98], [-4.11, 5.38, 9.39], [-2.34, 5.38, 9.45], [-4.67, 7.03, 9.41], [-1.74, 7.06, 9.43], [-4.08, 7.85, 10.82], [-2.33, 7.88, 10.83], [-4.67, 9.53, 10.84], [-6.44, 4.55, 10.85], [-1.77, 7.03, 12.25], [-4.67, 7.04, 12.27], [-2.33, 5.39, 12.27], [-4.08, 5.36, 12.29], [-6.42, 4.58, 13.69], [-4.67, 9.52, 13.7], [-2.33, 7.86, 13.7], [-4.11, 7.88, 13.72], [-4.11, 5.39, 15.12], [-2.33, 5.38, 15.14], [-4.67, 7.03, 15.14], [-1.75, 7.06, 15.15], [-4.08, 7.85, 16.56], [-2.33, 7.88, 16.57], [-4.67, 9.53, 16.57], [-6.44, 4.55, 16.59], [-1.77, 7.03, 17.99], [-4.67, 7.04, 18.0], [-2.33, 5.39, 18.01], [-4.08, 5.37, 18.02], [-6.42, 4.58, 19.43], [-4.67, 9.51, 19.43], [-2.33, 7.86, 19.41], [-4.11, 7.86, 19.46], [-4.1, 5.39, 20.87], [-2.31, 5.36, 20.99], [-4.64, 7.02, 20.91], [-1.74, 7.04, 20.92], [-4.05, 7.92, 22.25], [-2.41, 8.12, 22.07], [-4.79, 9.41, 22.13], [-6.36, 4.59, 22.33], [-6.36, 7.07, 6.53], [-0.12, 1.94, 6.74], [-7.09, 5.64, 6.79], [-8.73, 5.42, 6.6], [2.94, 4.57, 7.93], [0.01, 4.54, 7.94], [2.35, 2.93, 7.89], [0.57, 2.9, 7.98], [-8.78, 5.38, 9.39], [-7.01, 5.38, 9.45], [0.0, 2.06, 9.41], [-6.41, 7.06, 9.43], [0.59, 2.88, 10.82], [2.34, 2.91, 10.83], [0.0, 4.56, 10.84], [2.9, 4.55, 10.85], [-6.44, 7.03, 12.25], [0.0, 2.07, 12.27], [-7.01, 5.39, 12.27], [-8.75, 5.36, 12.29], [2.93, 4.58, 13.69], [0.0, 4.55, 13.7], [2.34, 2.89, 13.7], [0.56, 2.91, 13.72], [-8.78, 5.39, 15.12], [-7.01, 5.38, 15.14], [0.0, 2.06, 15.14], [-6.42, 7.06, 15.15], [0.59, 2.88, 16.56], [2.34, 2.91, 16.57], [0.0, 4.56, 16.57], [2.9, 4.55, 16.59], [-6.44, 7.03, 17.99], [-0.0, 2.07, 18.0], [-7.0, 5.39, 18.01], [-8.75, 5.36, 18.02], [2.93, 4.57, 19.43], [-0.01, 4.55, 19.44], [2.33, 2.9, 19.4], [0.57, 2.9, 19.46], [-8.79, 5.38, 20.87], [-7.0, 5.41, 20.96], [-0.02, 2.05, 20.88], [-6.4, 7.06, 20.92], [0.61, 2.9, 22.26], [2.25, 3.13, 22.06], [-0.08, 4.6, 22.2], [2.95, 4.59, 22.41], [-1.68, 2.1, 6.53], [-0.12, 6.91, 6.74], [2.26, 5.64, 6.79], [0.62, 5.42, 6.6], [-1.74, 4.57, 7.93], [-4.66, 4.54, 7.94], [-2.32, 2.93, 7.89], [-4.1, 2.9, 7.98], [0.56, 5.38, 9.39], [2.33, 5.38, 9.45], [0.0, 7.03, 9.41], [-1.74, 2.09, 9.43], [-4.08, 2.88, 10.82], [-2.33, 2.91, 10.83], [-4.67, 4.56, 10.84], [-1.77, 4.55, 10.85], [-1.77, 2.06, 12.25], [0.0, 7.04, 12.27], [2.34, 5.39, 12.27], [0.59, 5.36, 12.29], [-1.75, 4.58, 13.69], [-4.67, 4.55, 13.7], [-2.33, 2.89, 13.7], [-4.11, 2.91, 13.72], [0.56, 5.39, 15.12], [2.34, 5.38, 15.14], [0.0, 7.03, 15.14], [-1.75, 2.09, 15.15], [-4.08, 2.88, 16.56], [-2.33, 2.91, 16.57], [-4.67, 4.56, 16.57], [-1.77, 4.55, 16.59], [-1.77, 2.06, 17.99], [0.0, 7.04, 18.01], [2.34, 5.39, 18.01], [0.59, 5.36, 18.02], [-1.75, 4.57, 19.42], [-4.67, 4.55, 19.44], [-2.34, 2.9, 19.44], [-4.12, 2.9, 19.44], [0.59, 5.41, 20.85], [2.34, 5.44, 20.9], [0.02, 7.05, 20.9], [-1.76, 2.07, 20.88], [-4.06, 2.93, 22.25], [-2.37, 3.03, 22.23], [-4.78, 4.42, 22.12], [-1.69, 4.53, 22.3], [-6.19, 4.29, 43.86], [-3.68, 7.14, 43.86], [-4.93, 5.72, 43.28], [-2.6, 8.2, 42.91], [-3.82, 4.79, 41.99], [-6.06, 6.65, 42.01], [-1.58, 7.14, 41.93], [-3.61, 9.26, 41.93], [0.06, 0.36, 40.47], [-0.59, 6.1, 40.47], [-6.64, 7.38, 40.53], [-3.23, 4.05, 40.52], [0.91, 2.22, 40.46], [-1.44, 4.24, 40.46], [3.17, 4.1, 40.52], [-3.7, 2.36, 40.52], [-7.98, 4.49, 39.25], [-1.89, 6.93, 39.25], [-1.26, 1.48, 39.23], [0.74, 4.98, 39.23], [-5.96, 6.61, 39.12], [-3.91, 4.81, 39.11], [-0.26, 3.23, 39.0], [2.08, 5.71, 38.27], [-2.6, 8.2, 38.29], [-4.94, 5.71, 37.62], [0.82, 2.44, 37.43], [-1.35, 4.03, 37.44], [-3.95, 7.47, 37.38], [-5.92, 3.95, 37.37], [2.81, 4.45, 37.31], [-3.34, 2.0, 37.3], [-4.67, 2.94, 36.0], [-5.21, 8.49, 36.0], [-1.93, 4.8, 36.0], [1.41, 1.66, 36.0], [-3.78, 4.84, 36.0], [-6.09, 6.58, 36.0], [-1.31, 6.43, 36.0], [-8.57, 5.0, 36.0], [-3.34, 2.0, 34.7], [2.81, 4.46, 34.7], [-5.92, 3.95, 34.62], [-3.95, 7.48, 34.63], [-1.37, 4.01, 34.55], [0.86, 2.44, 34.55], [-4.94, 5.71, 34.38], [-2.6, 8.2, 33.69], [2.07, 5.71, 33.74], [-0.26, 3.23, 33.05], [-3.82, 4.93, 32.88], [-6.06, 6.5, 32.88], [0.72, 4.99, 32.8], [-1.25, 1.47, 32.8], [-1.86, 6.94, 32.73], [-8.01, 4.48, 32.72], [0.01, 0.45, 31.43], [-0.53, 6.0, 31.43], [-6.6, 7.28, 31.43], [-3.26, 4.14, 31.43], [0.9, 2.36, 31.43], [-1.42, 4.09, 31.43], [3.36, 3.95, 31.42], [-3.89, 2.51, 31.43], [-8.08, 4.46, 30.04], [-1.83, 7.02, 30.06], [-1.23, 1.47, 30.07], [0.8, 4.95, 30.12], [-6.06, 6.51, 29.97], [-3.87, 4.95, 30.02], [-0.25, 3.24, 29.82], [2.07, 5.75, 29.16], [-2.61, 8.21, 29.07], [-4.94, 5.7, 28.41], [0.65, 2.45, 28.18], [-1.39, 4.31, 28.58], [-3.92, 7.42, 28.12], [-5.96, 3.99, 28.11], [2.73, 4.57, 28.06], [-3.38, 2.1, 28.34], [-4.58, 2.85, 26.95], [-5.3, 8.57, 26.94], [-1.94, 4.88, 27.03], [1.4, 1.57, 26.87], [-3.74, 4.71, 26.96], [-6.16, 6.73, 27.0], [-1.42, 6.55, 26.8], [-8.44, 4.86, 26.94], [1.29, 6.67, 25.67], [3.06, 4.56, 25.33], [-1.24, 3.87, 25.81], [0.93, 2.2, 25.31], [2.04, 5.68, 24.45], [-0.3, 3.25, 24.21], [0.55, 4.98, 23.75], [-1.77, 2.12, 23.57]], "largest_force_eV_per_A": 0.065}, "run_times": ["structure search with the learned potential PET-MAD and D3 (240 atoms): 1,033 s on 16 vCPUs (AMD EPYC).", "r²SCAN+rVV10 potentials and edges of a bulk crystal in our DFT code, 2 runs (16 to 24 atoms): 6 to 17 s each on 16 vCPUs (AMD EPYC, Intel Xeon).", "HSE06 band edges of a bulk crystal in our DFT code (16 atoms): 7 s on 16 vCPUs (AMD EPYC).", "HSE06 band edges of a bulk crystal in our DFT code (24 atoms): 19 s on 60 vCPUs (AMD EPYC).", "r²SCAN+rVV10 relaxation of a slab in our DFT code, 5 runs (96 to 240 atoms): 84 to 973 s each on 16 vCPUs (AMD EPYC, Intel Xeon).", "r²SCAN+rVV10 single point of a slab in our DFT code, 5 runs (96 to 240 atoms): 40 to 186 s each on 16 vCPUs (AMD EPYC)."]}